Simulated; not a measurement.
{"formula": "Na2LuF6", "space_group": "P1", "property": "magnetic ordering temperature, exchange couplings and magnons", "method": {"name": "r²SCAN linear response, with a classical Monte Carlo", "program": "The DFT code and UppASD 6.0.2", "known_error": "Our tests had too few crystals with such spins to give its error."}, "notes": ["These values belong to the calculated collinear order, which may well not be the real one, and another order would have others.", "The spins are turned slightly, with all the electrons free to relax, and the energy is mapped on E = −Σ J e·e over pairs of unit vectors, so a positive J favours parallel spins.", "The response is on a k-mesh of 75 points, with 372 empty bands and a smearing of 0.05 eV.", "The Curie–Weiss temperature is much rougher than an ordering temperature, and can have the wrong sign where couplings compete.", "With the same couplings, quantum spins S would have mean-field and Curie–Weiss temperatures (S + 1)/S times as large as these classical ones.", "An element's sites are numbered as they come in the structure.", "The remaining notes are on the crystal's structure and ground state.", "r²SCAN puts Lu's filled 4f levels above fluorine's 2p band, so a fluoride's gap can be too narrow in r²SCAN. In our tests two Lu fluorides' gaps lay 1.2 to 1.3 eV under those with Y in place of Lu, against 0.2 to 0.3 in HSE06.", "Where the moments lie on non-metals, the gap in r²SCAN can be far narrower than a hybrid functional's.", "r²SCAN can choose the wrong magnetic order, or give one to a crystal that really has none."], "caution": "Some of these results are doubtful; see the notes after them.", "values": {"neel_temperature_K": null}, "structure": {"cell": {"a": 3.455, "b": 5.719, "c": 6.051, "alpha": 63.51, "beta": 87.04, "gamma": 86.36}, "sites": [["Na", "1a", 0, 0, 0], ["Na", "1a", 0.0267, 0.364, 0.2706], ["Lu", "1a", 0.4929, 0.6259, 0.6581], ["F", "1a", 0.0139, 0.3904, 0.6394], ["F", "1a", 0.4751, 0.6718, 0.2764], ["F", "1a", 0.4953, 0.2779, 0.0091], ["F", "1a", 0.5471, 0.0584, 0.5626], ["F", "1a", 0.9728, 0.9085, 0.4094], ["F", "1a", 0.9874, 0.6837, 0.873]], "relaxed_in": "r²SCAN", "starting_structure": "a guess, made by putting other elements into another crystal's structure, and relaxing or resizing it with learned potentials"}, "ground_state": {"method": "r²SCAN", "program": "dft", "energy_above_hull_meV_per_atom": 44, "magnetic_order": "antiferromagnetic", "kind_of_order_is_decided_in_this_method": false}, "notes_on_the_results": {"notes": ["None of the figures below is given as a value, since its spins lie on molecules or small clusters, whose atoms turn together, and the model takes each atom for a spin of its own.", "In this calculation it is an insulator. Its spins are F4 0.51 and F5 0.49 μB, with what they induce around them. The moment on F2 (0.10 μB) counts as induced, and not as a spin.", "The chief couplings in meV, each with the first atom's number of such neighbours and how their spins lie: F4–F5 +275.0 (1 at 2.04 Å, parallel), +0.07 (0.5 at 2.58 Å, opposed), +0.01 (0.5 at 2.58 Å, parallel), +0.25 (1 at 4.84 Å, half opposed), +0.01 (1 at 4.84 Å, opposed), −0.5 (1 at 5.06 Å, half opposed); F4–F4 +0.08 (1 at 3.46 Å, parallel), +0.03 (1 at 3.46 Å, opposed); F5–F5 +0.7 (2 at 3.46 Å, half opposed), +0.04 (2 at 6.81 Å, parallel).", "All of one atom's couplings add up to: F4 +275, F5 +275 meV. In such a sum each counts as positive where it favours this order. The model fades them out between 7 and 14 Å, and each sum is of the faded ones, though the chief couplings are given whole. In the model, parallel spins lie 0.20 meV per spin below this order, with the structure held.", "This order isn't quite stable in the model, but cooling it in UppASD finds nothing that is lower by a thousandth of its energy.", "In a classical Monte Carlo (UppASD) it is disordered even at a twenty-fifth of the 1070 K of mean field, so no ordering temperature or magnons are given. Its couplings of over a twentieth of the strongest join the spins only into small groups. The Curie–Weiss temperature is +1060 K for these classical spins.", "The remaining notes are on the crystal's structure and ground state.", "The crystal's relaxation began in space group P321 with 9 atoms in the primitive cell, and didn't keep that symmetry.", "Against the structure on which the magnetic orders were first compared, the lowest one's relaxation strains the crystal by up to 6.1% and shifts atoms by up to 0.40 Å."]}, "run_times": {"this_property": ["r²SCAN single point (36 atoms, 40 k-points, spin-polarised, light settings): 23 s on 16 vCPUs (Intel Xeon).", "r²SCAN single point with exchange couplings (36 atoms, 75 k-points, spin-polarised): 64 min on 32 vCPUs (Intel Xeon).", "UppASD, classical Heisenberg Monte Carlo temperature scan with the model's ground state and spin waves (8 spins and 872 couplings per cell, supercells of some thousands of spins): 12 s on 16 vCPUs (AMD EPYC).", "Together these used 34 vCPU-hours."]}}